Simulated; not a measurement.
{"property": "how strain changes a point defect's energies", "host": "monoclinic HfO2", "formula": "HfO2", "defect": "La on a site of Hf paired with an interstitial Li", "symbol": "La_Hf–Li_i", "method": "Plane-wave PAW DFT, in a supercell of 144 sites with one k-point away from Γ, Gaussian smearing of 0.01 eV and no symmetry, at 0 K and without vibrations, dispersion or spin–orbit coupling. Each charge starts from its own lowest site, structure and spin, which a search of many sites, rebonded shapes and random moves had found in r²SCAN and HSE06, without strain and with an older build. HSE06 relaxed the atoms to 0.005 eV/Å without strain, and to 0.01 at each strain of the series. DD-r²SCAN and r²SCAN each moved the atoms again, without strain. Each method has its own lattice and elastic constants, and its cutoff's middle is 510 eV in HSE06, 570 eV in DD-r²SCAN and 570 eV in r²SCAN. DD-r²SCAN is a dielectric-dependent global hybrid on r²SCAN, whose 22.0% of exact exchange is the inverse of r²SCAN's optical permittivity. Each relaxed cell was searched for lower electronic states, with an open shell's net spin held. A strained one starts from the unstrained structure and magnetic order, so another form may come lower under strain. Dipoles come from the stress less the perfect supercell's, averaged over the defect's own symmetry. Charged formation energies have Kumagai and Oba's correction, with r²SCAN's static permittivity and its slope in the strain. Their dipoles take the band edge's own slope, in place of the program's estimated offset.", "known_error": "Against measurements, and as a share of their mean size, HSE06 missed the volumes of 12 dopants in Si, Ge, GaAs and diamond by 20% on average, the pressure shifts of 16 levels in Si, Ge, GaAs and InP by 19%, and the traceless dipoles of 6 defects in Si and diamond by 26%, with every clear sign right. Most of those levels' shifts are largely the band's own. No other host was checked, and so no oxide or nitride.", "definitions": "Strain and stress are positive in tension. The conventional cell's a lies along x and its b in the plane of x and y, and tensors are listed as xx, yy, zz, yz, xz and xy. The elastic dipole is minus the formation energy's slope in the strain, with the atoms' chemical potentials fixed. The relaxation volume is that energy's slope in the pressure, where 1 Å³ is 6.24 meV/GPa. It's the crystal's change of volume at a fixed number of sites. An atom's listed neighbours are only its nearest, and may leave out bonds that are over about a tenth longer. A charged defect's values depend on where its electrons go, and have the Fermi level tied to the valence band's top unless they name the conduction band. Where a strain splits either edge, dipoles and slopes take its mean, while the series takes the highest valence state and the lowest conduction one. Under biaxial strain the crystal is a film on the named plane with a free face, and under uniaxial stress a bar along the named direction with free sides, both by linear elasticity. The values hold only for the printed form and its copies under the host's symmetry. Any form on an unlike site or along an unlike bond wasn't strained, though it can lie close in energy and have slopes of the other sign.", "notes": ["By the search it can also take the charge -2 and -1, at which it wasn't strained.", "All the methods share a supercell and k-point that needn't have the host's symmetry. Where an unpaired electron has nearly equal orbitals to choose from, that can pick one or turn the dipole."], "host_crystal": {"space_group": "P2_1/c", "a_b_c_Å": {"HSE06": [5.127, 5.174, 5.302], "DD-r²SCAN": [5.102, 5.164, 5.274], "r²SCAN": [5.113, 5.182, 5.295]}, "β_in_HSE06_degrees": 99.6, "volume_per_atom_Å3": {"HSE06": 11.56, "DD-r²SCAN": 11.42, "r²SCAN": 11.53}, "bulk_modulus_GPa": {"HSE06": 209, "DD-r²SCAN": 202, "r²SCAN": 195}, "elastic_constants_in_HSE06_GPa": {"C11": 358, "C12": 180, "C13": 107, "C15": 45, "C22": 421, "C23": 174, "C25": -9, "C33": 305, "C35": 2, "C44": 97, "C46": -11, "C55": 101, "C66": 141}, "band_gap_eV": {"HSE06": 5.72, "DD-r²SCAN": 6.59, "r²SCAN": 4.59}, "gap_under_pressure_meV_per_GPa": {"HSE06": 0.4, "DD-r²SCAN": 7.8, "r²SCAN": 5.4}, "dipole_to_add_per_unit_charge_for_the_conduction_band_in_HSE06_eV": [0.9, 1.7, -2.1, 0.0, -2.7, 0.0]}, "states": [{"charge": 2, "net_spin_μB": 2, "structure_in_HSE06": {"point_group_within_0.04_Å": "1", "in_words": "One La has 7 O at 2.29 to 2.44 Å and 1 Li at 3.14 Å, and lies 0.18 Å from a site of Hf, which in the perfect crystal has 7 neighbours at a mean 2.15 Å. One Li lies between the sites, with 4 O at 1.79 to 2.04 Å and 1 Hf at 2.52 Å. The host's other largest moves are O by 0.51 Å and O by 0.49 Å. The largest moments, in μB, are 0.50 on O, 0.44 on O, 0.43 on O and 0.38 on O.", "nearest_atoms_Å": ["Li 0.82 -1.09 0.76", "La -0.83 1.11 -0.74", "O -0.12 0.30 1.38", "O 0.35 -2.21 2.16", "O 2.56 -0.24 0.33", "O 0.26 -0.94 -1.19", "O 0.75 -2.97 -0.44", "O -1.72 2.59 -2.24", "O 1.27 2.07 -0.29", "O -2.12 2.63 0.55", "O -2.06 -0.12 -2.40", "O -2.57 -0.17 0.39", "Hf 2.21 -1.68 -1.25", "O 3.14 2.45 0.59"]}, "Bader_charges_and_volumes_in_HSE06": "La +2.21 e and 16.6 Å³; Li +0.87 e and 2.6 Å³; the perfect host's Hf +2.77 e and 9.8 Å³; the perfect host's O -1.39 e and 12.5 Å³", "elastic_dipole_eV": {"HSE06": [15.9, 28.5, 21.2, 1.6, 1.3, -5.6], "DD-r²SCAN": [15.1, 29.5, 18.4, 1.5, 2.2, -5.7], "r²SCAN": [15.2, 28.7, 18.2, 1.3, 1.9, -5.4]}, "relaxation_volume_Å3": {"HSE06": 15.2, "DD-r²SCAN": 13.5, "r²SCAN": 14.1}, "relaxation_volume_with_the_Fermi_level_at_the_conduction_band_Å3": {"HSE06": 15.3, "DD-r²SCAN": 16.0, "r²SCAN": 15.9}, "slopes_of_the_formation_energy": {"meV_per_%_of_biaxial_strain": {"(0 0 1)": {"HSE06": -244, "DD-r²SCAN": -264, "r²SCAN": -259}}, "meV_per_%_of_strain_under_uniaxial_stress": {"[1 0 0]": {"HSE06": -16, "DD-r²SCAN": -7, "r²SCAN": -13}}}}, {"charge": 1, "net_spin_μB": 1, "structure_in_HSE06": {"point_group_within_0.04_Å": "1", "in_words": "One La has 7 O at 2.23 to 2.47 Å, and lies 0.23 Å from a site of Hf, which in the perfect crystal has 7 neighbours at a mean 2.15 Å. One Li lies between the sites, with 4 O at 1.82 to 2.02 Å and 1 Hf at 2.60 Å. The host's other largest moves are O by 0.62 Å and Hf by 0.34 Å. The largest moments, in μB, are 0.56 on O and 0.34 on O.", "nearest_atoms_Å": ["Li -0.89 -1.46 -0.83", "La 0.87 1.44 0.84", "O -0.21 -0.36 -2.12", "O 0.26 -2.85 -1.08", "O -2.49 -2.38 -0.16", "O -1.17 0.23 0.25", "O -0.21 3.24 1.57", "O 1.82 -0.04 2.34", "O 0.21 2.25 -1.27", "O 2.25 -0.09 -0.46", "O 2.65 2.73 -0.26", "O 2.20 2.67 2.52", "Hf -1.94 -1.16 1.53", "O -3.15 0.17 -0.56"]}, "Bader_charges_and_volumes_in_HSE06": "La +2.20 e and 16.7 Å³; Li +0.87 e and 2.6 Å³", "elastic_dipole_eV": {"HSE06": [21.7, 29.5, 29.0, -0.1, 0.7, -6.7], "DD-r²SCAN": [21.5, 31.2, 27.2, 0.5, 1.2, -7.2], "r²SCAN": [20.7, 29.8, 25.8, 0.1, 1.0, -6.7]}, "relaxation_volume_Å3": {"HSE06": 20.0, "DD-r²SCAN": 19.6, "r²SCAN": 19.5}, "relaxation_volume_with_the_Fermi_level_at_the_conduction_band_Å3": {"HSE06": 20.1, "DD-r²SCAN": 20.9, "r²SCAN": 20.3}, "slopes_of_the_formation_energy": {"meV_per_%_of_biaxial_strain": {"(0 0 1)": {"HSE06": -242, "DD-r²SCAN": -264, "r²SCAN": -255}}, "meV_per_%_of_strain_under_uniaxial_stress": {"[1 0 0]": {"HSE06": -64, "DD-r²SCAN": -64, "r²SCAN": -62}}}}, {"charge": 0, "net_spin_μB": 0, "structure_in_HSE06": {"point_group_within_0.1_Å": "1", "in_words": "One La has 7 O at 2.24 to 2.46 Å, and lies on a site of Hf, which in the perfect crystal has 7 neighbours at a mean 2.15 Å. One Li lies between the sites, with 4 O at 1.80 to 2.00 Å and 1 Hf at 2.52 Å. The host's other largest moves are O by 0.43 Å.", "nearest_atoms_Å": ["Li -0.90 -1.49 -0.82", "La 0.88 1.47 0.84", "O -0.28 -0.39 -2.14", "O 0.21 -2.88 -1.08", "O -2.53 -2.44 -0.18", "O -0.91 0.16 0.26", "O -0.27 3.24 1.59", "O 1.76 -0.05 2.35", "O 0.13 2.25 -1.27", "O 2.62 2.74 -0.27", "O 2.21 -0.10 -0.47", "O 2.16 2.68 2.55", "Hf -2.05 -1.04 1.38"]}, "Bader_charges_and_volumes_in_HSE06": "La +2.19 e and 16.3 Å³; Li +0.87 e and 2.5 Å³", "elastic_dipole_eV": {"HSE06": [24.7, 24.0, 23.8, 1.4, -0.2, -5.6], "DD-r²SCAN": [24.7, 25.8, 22.3, 2.0, -0.4, -5.9], "r²SCAN": [23.9, 25.0, 21.3, 1.8, -0.4, -5.6]}, "relaxation_volume_Å3": {"HSE06": 18.6, "DD-r²SCAN": 18.8, "r²SCAN": 18.7}, "slopes_of_the_formation_energy": {"meV_per_%_of_biaxial_strain": {"(0 0 1)": {"HSE06": -268, "DD-r²SCAN": -294, "r²SCAN": -288}}, "meV_per_%_of_strain_under_uniaxial_stress": {"[1 0 0]": {"HSE06": -125, "DD-r²SCAN": -130, "r²SCAN": -124}}}}], "levels": [{"transition": "(+2/+1)", "notes": ["In r²SCAN it lies outside the gap."], "above_the_valence_band_eV": {"HSE06": 0.16, "DD-r²SCAN": 0.62, "r²SCAN": -0.36}, "growth_of_its_distance_from_the_valence_band_meV_per_GPa": {"HSE06": 30, "DD-r²SCAN": 38, "r²SCAN": 33}, "growth_of_its_distance_from_the_conduction_band_meV_per_GPa": {"HSE06": -30, "DD-r²SCAN": -30, "r²SCAN": -28}}, {"transition": "(+1/0)", "above_the_valence_band_eV": {"HSE06": 0.63, "DD-r²SCAN": 1.08, "r²SCAN": 0.04}, "growth_of_its_distance_from_the_valence_band_meV_per_GPa": {"HSE06": -9, "DD-r²SCAN": -5, "r²SCAN": -5}, "growth_of_its_distance_from_the_conduction_band_meV_per_GPa": {"HSE06": 9, "DD-r²SCAN": 13, "r²SCAN": 10}}], "agreement_of_the_methods": "Each of the defect's volumes and slopes has 3 methods. Of the 15 that aren't close to zero, they agree on every sign, and their range is a median 8% of the largest size. They agree on the order of the charges' volumes.", "series_in_HSE06": {"hydrostatic_pressure": {"volume_change_%": [-1.5, 0.0, 1.5], "pressure_GPa": [3.05, 0.0, -3.16], "band_gap_eV": [5.732, 5.718, 5.723], "charge_+2": {"change_in_formation_energy_meV": [263, 0, -324], "the_same_at_the_conduction_band_meV": [290, 0, -314], "mean_distance_from_La_to_its_7_nearest_O_Å": [2.359, 2.371, 2.386], "mean_distance_from_Li_to_its_3_nearest_O_Å": [1.86, 1.877, 1.892]}, "charge_+1": {"change_in_formation_energy_meV": [361, 0, -406], "the_same_at_the_conduction_band_meV": [375, 0, -401], "mean_distance_from_La_to_its_7_nearest_O_Å": [2.371, 2.386, 2.4], "mean_distance_from_Li_to_its_4_nearest_O_Å": [1.915, 1.906, 1.913]}, "charge_0": {"change_in_formation_energy_meV": [348, 0, -366], "mean_distance_from_La_to_its_7_nearest_O_Å": [2.352, 2.364, 2.376], "mean_distance_from_Li_to_its_4_nearest_O_Å": [1.915, 1.898, 1.907]}, "(+2/+1)_above_the_valence_band_eV": [0.258, 0.16, 0.078], "(+1/0)_above_the_valence_band_eV": [0.618, 0.63, 0.67]}, "biaxial_strain_on_(0 0 1)": {"strain_%": [-2.0, -1.0, 0.0, 1.0, 2.0], "stress_GPa": [-8.91, -4.41, 0.0, 4.24, 8.28], "volume_change_per_unit_strain": 1.08, "band_gap_eV": [5.882, 5.782, 5.718, 5.67, 5.63], "rise_of_the_valence_top_beyond_its_mean_slope_meV": [-37, -8, 0, -7, -28], "charge_+2": {"change_in_formation_energy_meV": [418, 226, 0, -255, -534], "the_same_at_the_conduction_band_meV": [746, 354, 0, -351, -710], "mean_distance_from_La_to_its_7_nearest_O_Å": [2.356, 2.363, 2.371, 2.381, 2.392], "mean_distance_from_Li_to_its_3_nearest_O_Å": [1.874, 1.877, 1.877, 1.877, 1.877]}, "charge_+1": {"change_in_formation_energy_meV": [437, 233, 0, -250, -514], "the_same_at_the_conduction_band_meV": [601, 297, 0, -298, -602], "mean_distance_from_La_to_its_7_nearest_O_Å": [2.368, 2.377, 2.386, 2.395, 2.405], "mean_distance_from_Li_to_its_4_nearest_O_Å": [1.876, 1.889, 1.906, 1.926, 1.949]}, "charge_0": {"change_in_formation_energy_meV": [509, 261, 0, -277, -562], "mean_distance_from_La_to_its_7_nearest_O_Å": [2.35, 2.357, 2.364, 2.371, 2.38], "mean_distance_from_Li_to_its_4_nearest_O_Å": [1.873, 1.882, 1.898, 1.934, 1.968]}, "(+2/+1)_above_the_valence_band_eV": [0.179, 0.167, 0.16, 0.165, 0.18], "(+1/0)_above_the_valence_band_eV": [0.702, 0.659, 0.63, 0.604, 0.582]}, "uniaxial_stress_along_[1 0 0]": {"strain_%": [-1.0, 0.0, 1.0], "stress_GPa": [-2.48, 0.0, 2.59], "volume_change_per_unit_strain": 0.49, "band_gap_eV": [5.737, 5.718, 5.7], "charge_+2": {"change_in_formation_energy_meV": [8, 0, -24], "the_same_at_the_conduction_band_meV": [45, 0, -61], "mean_distance_from_La_to_its_7_nearest_O_Å": [2.368, 2.371, 2.375], "mean_distance_from_Li_to_its_3_nearest_O_Å": [1.865, 1.877, 1.89]}, "charge_+1": {"change_in_formation_energy_meV": [55, 0, -70], "the_same_at_the_conduction_band_meV": [74, 0, -88], "mean_distance_from_La_to_its_7_nearest_O_Å": [2.381, 2.386, 2.391], "mean_distance_from_Li_to_its_4_nearest_O_Å": [1.905, 1.906, 1.909]}, "charge_0": {"change_in_formation_energy_meV": [121, 0, -128], "mean_distance_from_La_to_its_7_nearest_O_Å": [2.362, 2.364, 2.366], "mean_distance_from_Li_to_its_4_nearest_O_Å": [1.895, 1.898, 1.901]}, "(+2/+1)_above_the_valence_band_eV": [0.208, 0.16, 0.115], "(+1/0)_above_the_valence_band_eV": [0.696, 0.63, 0.573]}}, "run_times": ["HSE06 relaxation and search for lower states of the perfect supercell, in the DFT code (144 atoms): 42 s on one H200.", "HSE06 relaxation and search for lower states, in the DFT code, 3 runs (145 atoms): 51 to 85 s each on one H100.", "HSE06 relaxations and searches for lower states under strain of the perfect supercell, in the DFT code, 2 runs (144 atoms): 76 to 92 s each on one H200.", "HSE06 relaxations and searches for lower states under strain of the perfect supercell, in the DFT code (144 atoms): 138 s on one H100.", "HSE06 relaxations and searches for lower states under strain, in the DFT code, 3 runs (145 atoms): 298 to 334 s each on one H100.", "DD-r²SCAN relaxation and search for lower states of the perfect supercell, in the DFT code (144 atoms): 56 s on one H200.", "DD-r²SCAN relaxation and search for lower states, in the DFT code, 3 runs (145 atoms): 59 to 105 s each on one H100.", "r²SCAN relaxation and search for lower states of the perfect supercell, in the DFT code (144 atoms): 178 s on 16 vCPUs (AMD EPYC).", "r²SCAN relaxation and search for lower states, in the DFT code, 3 runs (145 atoms): 377 to 701 s each on 16 vCPUs (AMD EPYC 9755, Intel Xeon 6975P-C, Intel Xeon Platinum 8488C)."]}